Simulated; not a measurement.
{"formula": "Y2Ni5Zn5", "space_group": "Pmmm", "property": "Bader charges", "method": {"name": "r²SCAN, with Bader's analysis of the density", "program": "our DFT code", "known_error": "In our tests on over 100 crystals, our DFT code's and VASP's mean charges of an element differed by 0.01 e in the median, and by about 0.3 e at most, in perchlorates, where our DFT code's match a calculation with all the electrons."}, "notes": ["Sites are numbered by element in the order of the structure's list, and are given only where an element's atoms differ by 0.05 e or more.", "A Bader charge is not an oxidation state: in a salt it's usually smaller, and in an alloy it also counts how the atoms share the space.", "Our own script averages the atoms' charges, and gives any maximum of the density on a bond between two like atoms of a non-metal or metalloid to those atoms.", "Electrons between the atoms, as in an electride, count as an atom's unless the density has a maximum there."], "values": {"mean_charges_e": {"Y": 1.69, "Ni": -0.53, "Zn": -0.14}, "charges_of_unlike_sites_e": {"Ni1": -0.46, "Ni2": -0.5, "Ni3": -0.6}, "mean_basin_volumes_Å3": {"Y": 15.3, "Ni": 14.5, "Zn": 14.7}}, "structure": {"cell": {"a": 4.018, "b": 5.062, "c": 8.671}, "sites": [["Y", "1a", 0, 0, 0], ["Y", "1g", 0, 0.5, 0.5], ["Ni", "1d", 0.5, 0, 0.5], ["Ni", "2q", 0, 0, 0.3396], ["Ni", "2r", 0, 0.5, 0.1666], ["Zn", "1f", 0.5, 0.5, 0], ["Zn", "4v", 0.5, 0.2474, 0.2557]], "relaxed_in": "r²SCAN", "starting_structure": "a guess, made by putting other elements into another crystal's structure, and relaxing or resizing it with learned potentials"}, "ground_state": {"method": "r²SCAN", "program": "our DFT code", "energy_above_hull_meV_per_atom": 1, "magnetic_order": "none"}, "run_times": {"this_property": ["Our DFT code, r²SCAN single point with Bader charges (12 atoms, 504 k-points): 38 s on 4 vCPUs (AMD EPYC)."]}}